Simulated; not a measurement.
{"formula": "Zr2Zn3Al", "space_group": "Fmmm", "property": "plasma frequency and Fermi velocity", "method": {"name": "r²SCAN", "program": "The DFT code and BoltzTraP2 26.3.1", "known_error": "In our tests on 28 metals, its plasma frequencies missed the measured ones by 13% in the median and were mostly too high, most of all in the magnets Fe and FeSn, at 1.7 and 2.6 times the measured."}, "notes": ["BoltzTraP2 interpolated the bands from 1213 irreducible k-points. The sums over the Fermi surface are at 300 K, without spin–orbit coupling. The plasma frequency is Drude's, unscreened. All electrons are taken to have one mean free path λ, which isn't calculated. Correlations that make electrons heavier are left out."], "values": {"plasma_frequency_eV": 3.3, "rms_fermi_velocity_1e5_m_per_s": 4.1, "resistivity_times_mean_free_path_1e-16_ohm_m2": 19.4, "lowest_plasma_frequency_eV": 3.11, "highest_plasma_frequency_eV": 3.56, "resistivity_times_mean_free_path_along_best_axis_1e-16_ohm_m2": 17.3, "resistivity_times_mean_free_path_along_worst_axis_1e-16_ohm_m2": 21.2}, "structure": {"cell": {"a": 6.474, "b": 8.595, "c": 14.882}, "sites": [["Zr", "8f", 0.25, 0.25, 0.25], ["Zr", "8g", 0.2473, 0, 0], ["Zn", "8i", 0, 0, 0.1656], ["Zn", "16m", 0, 0.2485, 0.0827], ["Al", "8i", 0, 0, 0.3337]], "relaxed_in": "r²SCAN", "starting_structure": "a guess, made by putting other elements into a known structure and scaling its cell"}, "ground_state": {"method": "r²SCAN", "program": "dft", "energy_above_hull_meV_per_atom": 14, "magnetic_order": "none"}, "notes_on_the_results": {"notes": ["The plasma frequency is 3.56 eV along a, 3.23 along c and 3.11 along b, with a root mean square of 3.30. On their own k-mesh, these sums have 0.43 states per eV and atom at the Fermi level.", "The resistivity times λ is 17.3 × 10⁻¹⁶ Ω m² along a, 20.0 along c and 21.2 along b, with a harmonic mean of 19.4."]}, "run_times": {"this_property": ["r²SCAN single point with band energies, 7 runs (12 atoms, 240 k-points): from 12 s (bands at 485 k-points) to 45 s (bands at 1,213 k-points) on 16 vCPUs, summing to 3.0 min.", "BoltzTraP2, band interpolation and Boltzmann transport, 4 runs (12 atoms, 7 bands): from 3 s (77 irreducible k-points) to 9 s (1,213 irreducible k-points) on 4 vCPUs (Intel Xeon), summing to 19 s.", "Together these used 48 vCPU-minutes."]}}